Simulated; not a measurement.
{"series": "Guests on sites of Ru at the coherent twin boundary on (1 0 -1 1) in hcp Ru", "what_changes": "the guest", "about": "These values are gathered from the members' own records, and the series may have further members that aren't given here. A pair of members is compared in the methods that have both. The methods disagree on it if two put it in opposite orders, each by more than any stated margin, and it's otherwise too close to tell if one is within that margin. Signs are counted likewise. A percentage is null where the mean size is within the margin. Agreement between methods doesn't show that they're right.", "quantities": [{"quantity": "the segregation energy on the tighter site in the fault's middle plane, in eV", "methods_and_checks": ["Each energy is against a site far from the fault, and is negative where the fault binds the guest. r²SCAN relaxed a member in our DFT code, with plane waves and PAW, and any other functional is a single point on that structure, scaled to its own volume but for HSE06 and TASK. These segregation energies haven't been checked against measurements."], "members": [{"member": "a vacancy of Ru", "r2SCAN": -0.722, "PBEsol": -0.772, "RPBE": -0.677}, {"member": "Li on a site of Ru", "r2SCAN": -0.407, "PBEsol": -0.437, "RPBE": -0.367}, {"member": "Be on a site of Ru", "r2SCAN": -0.732, "PBEsol": -0.751, "RPBE": -0.683}, {"member": "Mg on a site of Ru", "r2SCAN": -0.163, "PBEsol": -0.166, "RPBE": -0.126}, {"member": "Al on a site of Ru", "r2SCAN": -0.422, "PBEsol": -0.422, "RPBE": -0.385}, {"member": "Si on a site of Ru", "r2SCAN": -0.792, "PBEsol": -0.788, "RPBE": -0.742}, {"member": "P on a site of Ru", "r2SCAN": -1.114, "PBEsol": -1.119, "RPBE": -1.047}, {"member": "S on a site of Ru", "note": "The guest lies 0.49 Å off its site at the reference, and not every direction was tried at each site. ", "r2SCAN": -1.056, "PBEsol": -1.099, "RPBE": -0.949}, {"member": "Ca on a site of Ru", "r2SCAN": 0.193, "PBEsol": 0.168, "RPBE": 0.208}, {"member": "Sc on a site of Ru", "note": "The two farthest sites differ by 0.029 eV, or 6% of the largest energy near the fault, so the reference is that uncertain.", "r2SCAN": 0.123, "PBEsol": 0.115, "RPBE": 0.137}, {"member": "Ti on a site of Ru", "note": "The two farthest sites differ by 0.031 eV, or 12% of the largest energy near the fault, so the reference is that uncertain.", "r2SCAN": -0.029, "PBEsol": -0.024, "RPBE": -0.006}, {"member": "V on a site of Ru", "note": "The two farthest sites differ by 0.026 eV, or 15% of the largest energy near the fault, so the reference is that uncertain.", "r2SCAN": -0.171, "PBEsol": -0.159, "RPBE": -0.138}, {"member": "Cr on a site of Ru", "note": "In PBEsol the largest moments at the main sites are 0, 0 and 0 μB, unlike r²SCAN's, so its energies are of another magnetic state. In RPBE the largest moments at the main sites are 0, 0 and 1.05 μB, unlike r²SCAN's, so its energies are of another magnetic state.", "r2SCAN": -0.216, "PBEsol": -0.271, "RPBE": -0.239}, {"member": "Mn on a site of Ru", "note": "In PBEsol the largest moments at the main sites are 1.47, 1.16 and 2.11 μB, unlike r²SCAN's, so its energies are of another magnetic state.", "r2SCAN": -0.223, "PBEsol": -0.306, "RPBE": -0.236}, {"member": "Co on a site of Ru", "note": "In PBEsol the largest moments at the main sites are 0, 0 and 0 μB, unlike r²SCAN's, so its energies are of another magnetic state. In RPBE the largest moments at the main sites are 0.47, 0 and 1.09 μB, unlike r²SCAN's, so its energies are of another magnetic state.", "r2SCAN": -0.38, "PBEsol": -0.418, "RPBE": -0.354}, {"member": "Ni on a site of Ru", "r2SCAN": -0.416, "PBEsol": -0.435, "RPBE": -0.364}, {"member": "Cu on a site of Ru", "r2SCAN": -0.404, "PBEsol": -0.427, "RPBE": -0.353}, {"member": "Zn on a site of Ru", "r2SCAN": -0.398, "PBEsol": -0.419, "RPBE": -0.347}, {"member": "Ga on a site of Ru", "r2SCAN": -0.485, "PBEsol": -0.497, "RPBE": -0.433}, {"member": "Ge on a site of Ru", "r2SCAN": -0.652, "PBEsol": -0.658, "RPBE": -0.597}, {"member": "As on a site of Ru", "r2SCAN": -0.819, "PBEsol": -0.824, "RPBE": -0.757}, {"member": "Se on a site of Ru", "r2SCAN": -0.877, "PBEsol": -0.877, "RPBE": -0.789}, {"member": "Y on a site of Ru", "r2SCAN": 0.334, "PBEsol": 0.311, "RPBE": 0.33}, {"member": "Zr on a site of Ru", "note": "The two farthest sites differ by 0.030 eV, or 5% of the largest energy near the fault, so the reference is that uncertain.", "r2SCAN": 0.296, "PBEsol": 0.292, "RPBE": 0.287}, {"member": "Nb on a site of Ru", "note": "The two farthest sites differ by 0.028 eV, or 7% of the largest energy near the fault, so the reference is that uncertain.", "r2SCAN": 0.202, "PBEsol": 0.211, "RPBE": 0.195}, {"member": "Mo on a site of Ru", "r2SCAN": 0.11, "PBEsol": 0.123, "RPBE": 0.104}, {"member": "Rh on a site of Ru", "r2SCAN": -0.026, "PBEsol": -0.035, "RPBE": -0.022}, {"member": "Pd on a site of Ru", "r2SCAN": -0.045, "PBEsol": -0.061, "RPBE": -0.037}, {"member": "Ag on a site of Ru", "r2SCAN": -0.048, "PBEsol": -0.07, "RPBE": -0.037}, {"member": "Cd on a site of Ru", "r2SCAN": -0.037, "PBEsol": -0.06, "RPBE": -0.024}, {"member": "In on a site of Ru", "r2SCAN": -0.075, "PBEsol": -0.093, "RPBE": -0.061}, {"member": "Sn on a site of Ru", "r2SCAN": -0.18, "PBEsol": -0.192, "RPBE": -0.165}, {"member": "Sb on a site of Ru", "r2SCAN": -0.327, "PBEsol": -0.333, "RPBE": -0.308}, {"member": "Te on a site of Ru", "note": "r²SCAN in VASP gave no result, as its run crashed, or ran out of time or memory.", "r2SCAN": -0.474, "PBEsol": -0.475, "RPBE": -0.445}, {"member": "Hf on a site of Ru", "note": "r²SCAN in VASP gave no result, as its run crashed, or ran out of time or memory. The two farthest sites differ by 0.032 eV, or 6% of the largest energy near the fault, so the reference is that uncertain.", "r2SCAN": 0.268, "PBEsol": 0.272, "RPBE": 0.27}, {"member": "Ta on a site of Ru", "note": "The two farthest sites differ by 0.031 eV, or 9% of the largest energy near the fault, so the reference is that uncertain.", "r2SCAN": 0.194, "PBEsol": 0.21, "RPBE": 0.193}, {"member": "W on a site of Ru", "r2SCAN": 0.114, "PBEsol": 0.137, "RPBE": 0.11}, {"member": "Re on a site of Ru", "note": "The two farthest sites differ by 0.017 eV, or 31% of the largest energy near the fault, so the reference is that uncertain.", "r2SCAN": 0.055, "PBEsol": 0.073, "RPBE": 0.046}, {"member": "Os on a site of Ru", "r2SCAN": 0.02, "PBEsol": 0.03, "RPBE": 0.01}, {"member": "Ir on a site of Ru", "r2SCAN": 0.004, "PBEsol": 0.004, "RPBE": -0.005}, {"member": "Pt on a site of Ru", "note": "The two farthest sites differ by 0.016 eV, or 30% of the largest energy near the fault, so the reference is that uncertain.", "r2SCAN": -0.007, "PBEsol": -0.017, "RPBE": -0.014}, {"member": "Pb on a site of Ru", "r2SCAN": -0.087, "PBEsol": -0.097, "RPBE": -0.077}], "agreement": {"margin": 0.01, "all methods": {"on_each_member's_sign": {"agree": 38, "disagree": 0, "too_close_to_tell": 4}, "on_each_pair's_order": {"agree": 825, "disagree": 6, "too_close_to_tell": 30}}, "PBEsol against r2SCAN": {"on_each_member's_sign": {"agree": 40, "disagree": 0, "too_close_to_tell": 2}, "on_each_pair's_order": {"agree": 832, "disagree": 1, "too_close_to_tell": 28}, "mean_difference": -0.0115, "mean_absolute_difference_as_percent_of_the_mean_size": 5.2, "mean_absolute_difference_in_changes_between_members_as_percent_of_their_mean_size": 5.3}, "RPBE against r2SCAN": {"on_each_member's_sign": {"agree": 38, "disagree": 0, "too_close_to_tell": 4}, "on_each_pair's_order": {"agree": 833, "disagree": 1, "too_close_to_tell": 27}, "mean_difference": 0.0233, "mean_absolute_difference_as_percent_of_the_mean_size": 8.6, "mean_absolute_difference_in_changes_between_members_as_percent_of_their_mean_size": 7.8}}}, {"quantity": "the segregation energy on the roomier site in the fault's middle plane, in eV", "methods_and_checks": ["Each energy is against a site far from the fault, and is negative where the fault binds the guest. r²SCAN relaxed a member in our DFT code, with plane waves and PAW, and any other functional is a single point on that structure, scaled to its own volume but for HSE06 and TASK. These segregation energies haven't been checked against measurements."], "members": [{"member": "a vacancy of Ru", "r2SCAN": 0.104, "PBEsol": 0.124, "RPBE": 0.096}, {"member": "Li on a site of Ru", "r2SCAN": -0.04, "PBEsol": -0.029, "RPBE": -0.044}, {"member": "Be on a site of Ru", "r2SCAN": 0.216, "PBEsol": 0.216, "RPBE": 0.202}, {"member": "Mg on a site of Ru", "r2SCAN": -0.193, "PBEsol": -0.206, "RPBE": -0.199}, {"member": "Al on a site of Ru", "r2SCAN": 0.027, "PBEsol": 0.009, "RPBE": 0.015}, {"member": "Si on a site of Ru", "r2SCAN": 0.236, "PBEsol": 0.217, "RPBE": 0.21}, {"member": "P on a site of Ru", "r2SCAN": 0.269, "PBEsol": 0.275, "RPBE": 0.243}, {"member": "S on a site of Ru", "note": "The guest lies 0.49 Å off its site at the reference, and not every direction was tried at each site. ", "r2SCAN": -0.03, "PBEsol": 0.011, "RPBE": -0.036}, {"member": "Ca on a site of Ru", "r2SCAN": -0.612, "PBEsol": -0.615, "RPBE": -0.592}, {"member": "Sc on a site of Ru", "note": "The two farthest sites differ by 0.029 eV, or 6% of the largest energy near the fault, so the reference is that uncertain.", "r2SCAN": -0.455, "PBEsol": -0.467, "RPBE": -0.441}, {"member": "Ti on a site of Ru", "note": "The two farthest sites differ by 0.031 eV, or 12% of the largest energy near the fault, so the reference is that uncertain.", "r2SCAN": -0.251, "PBEsol": -0.262, "RPBE": -0.245}, {"member": "V on a site of Ru", "note": "The two farthest sites differ by 0.026 eV, or 15% of the largest energy near the fault, so the reference is that uncertain.", "r2SCAN": -0.061, "PBEsol": -0.068, "RPBE": -0.065}, {"member": "Cr on a site of Ru", "note": "In PBEsol the largest moments at the main sites are 0, 0 and 0 μB, unlike r²SCAN's, so its energies are of another magnetic state. In RPBE the largest moments at the main sites are 0, 0 and 1.05 μB, unlike r²SCAN's, so its energies are of another magnetic state.", "r2SCAN": -0.001, "PBEsol": 0.091, "RPBE": 0.071}, {"member": "Mn on a site of Ru", "note": "In PBEsol the largest moments at the main sites are 1.47, 1.16 and 2.11 μB, unlike r²SCAN's, so its energies are of another magnetic state.", "r2SCAN": -0.04, "PBEsol": 0.104, "RPBE": 0.019}, {"member": "Co on a site of Ru", "note": "In PBEsol the largest moments at the main sites are 0, 0 and 0 μB, unlike r²SCAN's, so its energies are of another magnetic state. In RPBE the largest moments at the main sites are 0.47, 0 and 1.09 μB, unlike r²SCAN's, so its energies are of another magnetic state.", "r2SCAN": 0.134, "PBEsol": 0.209, "RPBE": 0.151}, {"member": "Ni on a site of Ru", "r2SCAN": 0.147, "PBEsol": 0.155, "RPBE": 0.115}, {"member": "Cu on a site of Ru", "r2SCAN": 0.069, "PBEsol": 0.078, "RPBE": 0.041}, {"member": "Zn on a site of Ru", "r2SCAN": 0.019, "PBEsol": 0.02, "RPBE": -0.009}, {"member": "Ga on a site of Ru", "r2SCAN": 0.054, "PBEsol": 0.044, "RPBE": 0.026}, {"member": "Ge on a site of Ru", "r2SCAN": 0.114, "PBEsol": 0.101, "RPBE": 0.085}, {"member": "As on a site of Ru", "r2SCAN": 0.118, "PBEsol": 0.108, "RPBE": 0.087}, {"member": "Se on a site of Ru", "r2SCAN": 0.004, "PBEsol": -0.005, "RPBE": -0.028}, {"member": "Y on a site of Ru", "r2SCAN": -0.744, "PBEsol": -0.754, "RPBE": -0.707}, {"member": "Zr on a site of Ru", "note": "The two farthest sites differ by 0.030 eV, or 5% of the largest energy near the fault, so the reference is that uncertain.", "r2SCAN": -0.591, "PBEsol": -0.606, "RPBE": -0.554}, {"member": "Nb on a site of Ru", "note": "The two farthest sites differ by 0.028 eV, or 7% of the largest energy near the fault, so the reference is that uncertain.", "r2SCAN": -0.391, "PBEsol": -0.407, "RPBE": -0.361}, {"member": "Mo on a site of Ru", "r2SCAN": -0.201, "PBEsol": -0.213, "RPBE": -0.182}, {"member": "Rh on a site of Ru", "r2SCAN": -0.015, "PBEsol": -0.008, "RPBE": -0.02}, {"member": "Pd on a site of Ru", "r2SCAN": -0.095, "PBEsol": -0.082, "RPBE": -0.1}, {"member": "Ag on a site of Ru", "r2SCAN": -0.195, "PBEsol": -0.182, "RPBE": -0.2}, {"member": "Cd on a site of Ru", "r2SCAN": -0.252, "PBEsol": -0.247, "RPBE": -0.256}, {"member": "In on a site of Ru", "r2SCAN": -0.239, "PBEsol": -0.246, "RPBE": -0.245}, {"member": "Sn on a site of Ru", "r2SCAN": -0.181, "PBEsol": -0.197, "RPBE": -0.187}, {"member": "Sb on a site of Ru", "r2SCAN": -0.118, "PBEsol": -0.139, "RPBE": -0.127}, {"member": "Te on a site of Ru", "note": "r²SCAN in VASP gave no result, as its run crashed, or ran out of time or memory.", "r2SCAN": -0.099, "PBEsol": -0.12, "RPBE": -0.114}, {"member": "Hf on a site of Ru", "note": "r²SCAN in VASP gave no result, as its run crashed, or ran out of time or memory. The two farthest sites differ by 0.032 eV, or 6% of the largest energy near the fault, so the reference is that uncertain.", "r2SCAN": -0.53, "PBEsol": -0.554, "RPBE": -0.511}, {"member": "Ta on a site of Ru", "note": "The two farthest sites differ by 0.031 eV, or 9% of the largest energy near the fault, so the reference is that uncertain.", "r2SCAN": -0.364, "PBEsol": -0.389, "RPBE": -0.344}, {"member": "W on a site of Ru", "r2SCAN": -0.189, "PBEsol": -0.212, "RPBE": -0.173}, {"member": "Re on a site of Ru", "note": "The two farthest sites differ by 0.017 eV, or 31% of the largest energy near the fault, so the reference is that uncertain.", "r2SCAN": -0.05, "PBEsol": -0.067, "RPBE": -0.038}, {"member": "Os on a site of Ru", "r2SCAN": 0.026, "PBEsol": 0.017, "RPBE": 0.033}, {"member": "Ir on a site of Ru", "r2SCAN": 0.025, "PBEsol": 0.025, "RPBE": 0.028}, {"member": "Pt on a site of Ru", "note": "The two farthest sites differ by 0.016 eV, or 30% of the largest energy near the fault, so the reference is that uncertain.", "r2SCAN": -0.049, "PBEsol": -0.042, "RPBE": -0.048}, {"member": "Pb on a site of Ru", "r2SCAN": -0.293, "PBEsol": -0.308, "RPBE": -0.298}], "agreement": {"margin": 0.01, "all methods": {"on_each_member's_sign": {"agree": 35, "disagree": 2, "too_close_to_tell": 5}, "on_each_pair's_order": {"agree": 794, "disagree": 25, "too_close_to_tell": 42}}, "PBEsol against r2SCAN": {"on_each_member's_sign": {"agree": 36, "disagree": 2, "too_close_to_tell": 4}, "on_each_pair's_order": {"agree": 801, "disagree": 20, "too_close_to_tell": 40}, "mean_difference": 0.00229, "mean_absolute_difference_as_percent_of_the_mean_size": 10.3, "mean_absolute_difference_in_changes_between_members_as_percent_of_their_mean_size": 10.8}, "RPBE against r2SCAN": {"on_each_member's_sign": {"agree": 38, "disagree": 1, "too_close_to_tell": 3}, "on_each_pair's_order": {"agree": 811, "disagree": 10, "too_close_to_tell": 40}, "mean_difference": 0.000357, "mean_absolute_difference_as_percent_of_the_mean_size": 9.7, "mean_absolute_difference_in_changes_between_members_as_percent_of_their_mean_size": 10.0}}}]}